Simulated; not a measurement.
{"material": "amorphous Si₆₅Ta₂₆Al₉ oxynitride with 11% N", "family": "silicate, aluminate and oxynitride glasses", "design": {"Al": 9, "Mg": 0, "Sr": 0, "La": 0, "Y": 0, "Sc": 0, "Ta": 26, "Ti": 0, "nitrogen": 11}, "nominal_atomic_percent": {"Si": 21.84, "Ta": 8.74, "Al": 3.02, "O": 59.1, "N": 7.3}, "method": "One small cell of this glass, which a learned potential quenched from the melt. r²SCAN in the DFT code relaxed the atoms without spin, in a cell whose volume the potential had set, and HSE06 was run on the result. A gap lies between a cell's highest filled and lowest empty levels at Γ, so tail and defect states count. The formation energy is from the elements' crystals and O₂ and N₂ molecules, with no correction. The quench is many orders of magnitude faster than any real melt's, and the glass has no hydrogen or pores, so a deposited film may be denser or lighter. This composition may crystallise, unmix or lose nitrogen when it is really melted.", "check_against_measurements": "None of these values has been checked against measurements.", "atoms_in_the_cell": {"Al": 2, "N": 5, "O": 47, "Si": 17, "Ta": 7}, "shows_crystalline_order": false, "formation_energy_ev_per_atom": -2.683, "r2scan_gap_ev": 2.433, "hse06_gap_ev": 3.428, "relaxation": {"converged": true, "steps": 7, "energy_change_ev": -0.26, "largest_force_left_ev_per_angstrom": 0.072}, "structure_from_the_learned_potential": {"cubic_cell_side_angstrom": 10.563, "positions_angstrom": {"Al": [[4.47, 0.563, 8.207], [10.313, 3.603, 5.893]], "N": [[4.223, 4.113, 8.518], [8.146, 6.883, 7.412], [0.65, 9.546, 3.648], [6.376, 7.54, 9.824], [0.672, 1.957, 6.519]], "O": [[2.106, 7.695, 2.141], [2.723, 5.183, 4.236], [9.603, 8.455, 5.619], [8.119, 0.975, 5.011], [0.234, 9.933, 8.733], [3.065, 1.067, 5.088], [5.999, 8.449, 2.864], [1.271, 7.862, 10.151], [5.707, 0.786, 6.917], [2.815, 0.811, 7.67], [5.218, 5.458, 3.58], [7.662, 6.723, 4.736], [5.847, 9.861, 0.718], [2.795, 6.048, 7.003], [4.208, 2.94, 3.627], [5.73, 3.997, 0.041], [4.53, 4.355, 5.851], [2.139, 1.507, 2.787], [4.513, 0.271, 2.96], [7.148, 4.837, 8.7], [7.859, 2.917, 3.054], [9.555, 1.052, 2.584], [1.362, 4.777, 9.92], [9.624, 5.026, 8.968], [4.767, 9.527, 8.779], [10.153, 3.576, 4.124], [1.535, 9.978, 0.932], [10.524, 2.524, 9.463], [4.865, 1.612, 9.511], [10.286, 5.948, 3.058], [3.788, 8.49, 0.367], [3.832, 5.886, 10.554], [7.137, 8.987, 5.723], [9.886, 4.001, 0.933], [2.035, 5.059, 1.78], [1.289, 9.912, 6.158], [0.643, 7.459, 7.678], [1.345, 7.366, 5.16], [7.768, 5.634, 2.265], [8.786, 4.112, 6.654], [3.259, 3.249, 0.323], [8.731, 1.118, 7.665], [7.633, 9.441, 8.163], [7.086, 0.341, 2.716], [9.258, 7.972, 9.563], [0.562, 5.092, 6.24], [5.164, 6.278, 7.679]], "Si": [[8.146, 1.335, 3.41], [2.683, 4.774, 0.31], [4.152, 4.413, 4.299], [8.171, 7.736, 5.934], [2.014, 0.838, 6.281], [3.557, 1.443, 3.595], [10.472, 4.104, 9.953], [4.541, 3.116, 9.845], [2.232, 8.504, 0.711], [0.201, 8.29, 9.013], [5.807, 10.041, 2.31], [4.107, 5.124, 7.22], [1.306, 6.427, 6.603], [7.783, 7.942, 8.796], [8.453, 5.176, 7.814], [0.546, 8.874, 5.15], [5.199, 8.853, 10.152]], "Ta": [[9.203, 4.276, 2.664], [10.487, 1.171, 8.155], [6.589, 6.662, 3.233], [0.737, 0.295, 2.42], [7.361, 0.097, 6.645], [5.565, 5.624, 9.47], [1.55, 6.219, 3.153]]}}, "structure_relaxed_by_dft": {"cubic_cell_side_angstrom": 10.563, "positions_angstrom": {"Al": [[4.453, 0.551, 8.222], [10.266, 3.645, 5.873]], "N": [[4.282, 4.124, 8.595], [8.158, 6.918, 7.411], [0.726, 9.551, 3.641], [6.361, 7.563, 9.819], [0.65, 1.995, 6.526]], "O": [[2.083, 7.632, 2.1], [2.728, 5.171, 4.244], [9.63, 8.478, 5.57], [8.052, 1.023, 4.987], [0.212, 9.938, 8.713], [3.085, 1.097, 5.088], [5.985, 8.427, 2.85], [1.26, 7.846, 10.105], [5.705, 0.772, 6.918], [2.808, 0.858, 7.663], [5.223, 5.473, 3.644], [7.694, 6.755, 4.727], [5.802, 9.878, 0.698], [2.755, 5.979, 7.053], [4.221, 2.953, 3.622], [5.747, 3.959, 0.051], [4.507, 4.311, 5.895], [2.158, 1.503, 2.766], [4.537, 0.277, 2.971], [7.23, 4.922, 8.802], [7.851, 2.883, 2.94], [9.58, 1.036, 2.626], [1.427, 4.72, 9.924], [9.711, 5.053, 8.931], [4.738, 9.512, 8.759], [10.082, 3.573, 4.094], [1.528, 9.938, 0.938], [10.528, 2.523, 9.451], [4.869, 1.566, 9.54], [10.279, 5.928, 3.042], [3.771, 8.483, 0.344], [3.848, 5.853, 0.083], [7.155, 9.014, 5.715], [9.897, 3.995, 0.92], [1.993, 4.99, 1.8], [1.27, 9.969, 6.155], [0.607, 7.465, 7.652], [1.401, 7.403, 5.167], [7.737, 5.636, 2.268], [8.752, 4.132, 6.671], [3.295, 3.209, 0.374], [8.719, 1.171, 7.645], [7.596, 9.475, 8.162], [7.11, 0.288, 2.7], [9.234, 7.985, 9.558], [0.499, 5.163, 6.143], [5.161, 6.262, 7.701]], "Si": [[8.141, 1.318, 3.383], [2.725, 4.728, 0.346], [4.15, 4.406, 4.344], [8.197, 7.776, 5.943], [2.01, 0.892, 6.274], [3.567, 1.452, 3.584], [10.513, 4.105, 9.937], [4.574, 3.068, 9.897], [2.217, 8.47, 0.681], [0.17, 8.297, 8.992], [5.806, 10.025, 2.29], [4.107, 5.106, 7.271], [1.309, 6.437, 6.595], [7.744, 7.974, 8.809], [8.477, 5.214, 7.836], [0.592, 8.885, 5.159], [5.186, 8.843, 10.126]], "Ta": [[9.161, 4.272, 2.627], [10.466, 1.178, 8.139], [6.583, 6.672, 3.269], [0.758, 0.283, 2.417], [7.361, 0.122, 6.639], [5.568, 5.563, 9.491], [1.544, 6.178, 3.133]]}}, "run_times": ["a learned potential's quench at 7 K/ps in LAMMPS, 4 melts to a run, 4 runs (399 atoms): 3,049 to 4,676 s each on 4 vCPUs (Intel Xeon).", "a learned potential's quench of 6 small cells in LAMMPS (80 atoms): 223 s on 4 vCPUs (Intel Xeon).", "r²SCAN relaxation, 6 runs (78 to 83 atoms): 26 to 113 s each on 16 vCPUs (AMD EPYC, Intel Xeon).", "r²SCAN single point, 6 runs (78 to 83 atoms): 5 to 20 s each on 16 vCPUs (AMD EPYC, Intel Xeon).", "HSE06 single point, 6 runs (78 to 83 atoms): 13 to 28 s each on 16 vCPUs (AMD EPYC)."]}